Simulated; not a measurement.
{"formula": "Pt3In2Ge", "space_group": "Cmcm", "property": "Bader charges", "method": {"name": "r²SCAN, with Bader's analysis of the density", "program": "our DFT code", "known_error": "In our tests on over 100 crystals, our DFT code's and VASP's mean charges of an element differed by 0.01 e in the median, and by about 0.3 e at most, in perchlorates, where our DFT code's match a calculation with all the electrons."}, "notes": ["A Bader charge is not an oxidation state: in a salt it's usually smaller, and in an alloy it also counts how the atoms share the space.", "Our own script averages the atoms' charges, and gives any maximum of the density on a bond between two like atoms of a non-metal or metalloid to those atoms.", "Electrons between the atoms, as in an electride, count as an atom's unless the density has a maximum there.", "The values leave out spin–orbit coupling."], "structure": {"cell": {"a": 11.895, "b": 6.904, "c": 5.531}, "sites": [["Pt", "4a", 0, 0, 0], ["Pt", "8e", 0.3613, 0, 0], ["In", "8g", 0.1803, 0.1588, 0.25], ["Ge", "4c", 0, 0.6932, 0.25]], "relaxed_in": "r²SCAN", "starting_structure": "a guess, made by putting other elements into another crystal's structure, and relaxing or resizing it with learned potentials"}, "values": {"mean_charges_e": {"Pt": -0.8, "In": 0.88, "Ge": 0.65}, "mean_basin_volumes_Å3": {"Pt": 21.7, "In": 17.3, "Ge": 13.8}}, "ground_state": {"method": "r²SCAN", "program": "our DFT code", "energy_above_hull_meV_per_atom": 0, "magnetic_order": "none"}, "run_times": {"this_property": ["Our DFT code, r²SCAN single point with Bader charges (12 atoms, 441 k-points): 17 s on 16 vCPUs (AMD EPYC)."]}}